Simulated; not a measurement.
{"material": "P4₂/mnm GeO₂(110) on F-43m InAs(110)", "family": "junctions of semiconductors and insulators", "design": {"substrate": "InAs", "film": "GeO2", "fit": 1}, "method": "One abrupt interface between two stoichiometric slabs in vacuum, at 0 K, with the film strained to the substrate. Indices are on the axes of each space group's standard setting. Each crystal was relaxed beforehand in r²SCAN+rVV10 in VASP. The learned potential PET-MAD ranked its faces and endings, and with D3 chose the arrangement, and but for magnetic metals and some other magnets set the film's thinning and inner displacements and each slab's far face, which DFT holds as they are. r²SCAN+rVV10 in our DFT code (PAW, 480 eV, dipole correction) relaxed up to 6 Å on each side of the interface, and the same atoms of each slab alone, for up to three pairs of endings. The values are those of the pair with the highest work of separation less the cost of its two cuts, which is the potential's less what the bare slabs gain in DFT. Band edges are those of the unstrained bulk crystals in HSE06, plus any spin–orbit shift from r²SCAN in VASP, lined up by the atoms' potentials in each slab's middle, and followed to the interface along any field there.", "check_against_measurements": {"summary": "The valence offsets were compared with published measurements on 103 pairs, whatever face was measured, and the conduction offsets on 40, many of them derived from measured gaps. They were 0.91 and 0.93 eV off (root mean square). Half of the valence offsets were within 0.38 eV, but 19 missed by over 1 eV, and the worst by 3.9 eV. Sorted afterwards, those with a face that is said to be made neutral by a partly filled plane, or with a warning of a field, did no better than predicting no change, and those with a gap of over 6 eV were about 1.2 eV off. The work and the dipole are unchecked. About a fifth of the library was added after this comparison: most of its magnets, ordered alloys and semimetals, every crystal of over 24 atoms, and those with Pr, Nd or a noble gas.", "properties": {"valence offset": {"bar": "missed, with a mean error in a change of 0.92 eV, against a bar of 0.35 and 1.76 for predicting no change", "least_change_taken_as_resolved": "0.95 eV"}, "conduction offset": {"bar": "missed, with a mean error in a change of 0.70 eV, against a bar of 0.35 and 1.42 for predicting no change", "least_change_taken_as_resolved": "0.95 eV"}}}, "known_limit": "Our DFT code often warns that a k-mesh, which is shifted off Γ, lacks the crystal's symmetry. For 107 bulk crystals with that warning, the HSE06 gaps were within 0.1 eV of VASP's. Its effect on the slabs is untested.", "warnings": ["Nothing tests how far the two crystals would react in time, or whether this interface could be grown. Other faces, endings or oxygen contents can give very different values."], "caution": "Some of these results are doubtful; see the notes after them.", "substrate": {"formula": "InAs", "space_group": "F-43m", "lattice_lengths_A": [6.088, 6.088, 6.088], "face": "(110)", "cells_in_the_ending": 1, "outer_planes_before_relaxing": "InAs, InAs at 2.2 Å", "on_the_relaxed_bare_face": "each element's outermost atom lies at a depth of 0.0 Å for As and 0.7 Å for In", "hse06_gap_eV": 0.29, "r2scan_rvv10_gap_without_spin_orbit_coupling_eV": 0.12, "spin_orbit_coupling_included": true, "bare_ionisation_energy_eV": 5.13, "bare_electron_affinity_eV": 4.84}, "film": {"formula": "GeO2", "space_group": "P4_2/mnm", "lattice_lengths_A": [4.4, 4.4, 2.875], "face": "(110)", "cells_in_the_ending": 1, "outer_planes_before_relaxing": "O, Ge₂O₂ at 1.2 Å, O at 2.4 Å", "on_the_relaxed_bare_face": "each element's outermost atom lies at a depth of 0.0 Å for O and 1.1 Å for Ge", "note": "The lattice lengths are the unstrained crystal's, and the bare levels the strained film's.", "hse06_gap_eV": 3.75, "r2scan_rvv10_gap_without_spin_orbit_coupling_eV": 2.51, "spin_orbit_coupling_included": true, "bare_ionisation_energy_eV": 9.39, "bare_electron_affinity_eV": 5.64}, "fit": "3 cells of GeO₂(110) on 2 of InAs(110), with [1-10] along [001], in 52.4 Å² and 152 atoms; the film is strained by −0.2% and −2.2% in the plane and +0.2% along its normal", "values": {"valence_offset_eV": -2.78, "conduction_offset_eV": 0.68, "work_of_separation_J_per_m2": 1.11, "shortest_distance_across_A": 2.16, "interface_dipole_eV": 1.48, "alignment": "straddling (type I), with the lower conduction edge in InAs and the higher valence edge in InAs"}, "standard_errors": {}, "definitions": {"valence_offset_eV": "The film's valence edge less the substrate's.", "conduction_offset_eV": "The film's conduction edge less the substrate's.", "work_of_separation_J_per_m2": "The energy to part the interface into two relaxed slabs, with the film still strained.", "shortest_distance_across_A": "The shortest distance between an atom of the substrate and one of the film.", "interface_dipole_eV": "How far joining raises the film's levels against the substrate's, from where a common vacuum level puts them."}, "search": ["the learned potential PET-MAD, with D3's dispersion, relaxed 32 placings, and has a work of separation of 0.97 J/m² for this one", "InAs ends, before relaxing and in one cell of its face, in InAs, InAs at 2.2 Å", "GeO₂ ends, before relaxing and in one cell of its face, in O, Ge₂O₂ at 1.2 Å, O at 2.4 Å"], "other_endings": [], "bonding": "shortest distance across 2.16 Å (O–In, the film's atom first); contacts within 1.17 times their covalent radii and 0.7 Å of both atoms' shortest: O–In 3.8 per nm² at 2.16–2.37 Å, Ge–As 3.8 per nm² at 2.61–2.65 Å", "structure": {"cell_A": [[0.0, 6.088, 0.0], [-8.609, 0.0, 0.0], [0.0, 0.0, 56.0]], "symbols": "In As In As In As In As In As In As In As In As In As In As In As In As In As In As In As In As In As In As In As In As In As In As O Ge Ge O O O O Ge Ge O O O O Ge Ge O O O O Ge Ge O O O O Ge Ge O O O O Ge Ge O O O O Ge Ge O O O O Ge Ge O O O O Ge Ge O O O O Ge Ge O O O O Ge Ge O O O O Ge Ge O O O O Ge Ge O O O O Ge Ge O O O O Ge Ge O O O O Ge Ge O O O O Ge Ge O O O O Ge Ge O O O", "substrate_atoms": 44, "positions_from_the_learned_potential_A": [[-4.3, 0.43, 8.09], [-2.15, 1.72, 7.35], [-2.14, 3.03, 9.67], [-4.3, 4.55, 9.79], [-4.3, 0.02, 11.94], [-2.15, 1.55, 11.88], [-2.15, 3.04, 14.06], [-4.3, 4.57, 14.06], [-0.0, 6.09, 16.21], [-2.15, 1.52, 16.21], [-2.15, 3.04, 18.36], [-0.0, 4.57, 18.36], [-4.3, 0.0, 20.51], [-2.15, 1.52, 20.51], [-2.15, 3.04, 22.67], [-4.3, 4.57, 22.67], [-4.3, 0.0, 24.8], [-2.18, 1.56, 24.85], [-2.16, 3.06, 27.05], [-4.31, 4.56, 26.92], [-4.32, 0.2, 28.89], [-1.98, 1.49, 29.12], [-8.61, 0.43, 8.09], [-6.45, 1.72, 7.35], [-6.45, 3.03, 9.67], [-8.6, 4.55, 9.79], [-8.61, 0.02, 11.94], [-6.45, 1.55, 11.88], [-6.46, 3.04, 14.06], [0.0, 4.57, 14.06], [-4.3, 6.09, 16.21], [-6.46, 1.52, 16.21], [-6.46, 3.04, 18.36], [-4.3, 4.57, 18.36], [0.0, 0.0, 20.51], [-6.46, 1.52, 20.51], [-6.46, 3.04, 22.67], [0.0, 4.57, 22.67], [-0.01, 0.08, 24.76], [-6.43, 1.54, 24.83], [-6.47, 3.06, 27.01], [-0.01, 4.49, 26.78], [-8.55, 5.93, 28.9], [-6.6, 1.56, 29.13], [-7.23, 1.84, 48.65], [-7.23, 4.88, 47.23], [-0.05, 1.83, 47.57], [-0.05, 3.74, 47.54], [-0.05, 6.01, 47.54], [-7.23, 1.83, 46.19], [-7.23, 4.88, 45.45], [-7.23, 1.83, 44.32], [-0.05, 4.88, 44.2], [-0.05, 0.63, 44.26], [-0.05, 3.03, 44.26], [-7.23, 4.88, 43.04], [-7.23, 1.83, 42.36], [-7.23, 4.88, 41.14], [-0.05, 1.83, 41.14], [-0.05, 3.69, 41.14], [-0.05, 6.07, 41.14], [-7.23, 1.83, 39.92], [-7.23, 4.88, 39.24], [-7.23, 1.83, 38.02], [-0.05, 4.88, 38.02], [-0.05, 0.65, 38.02], [-0.05, 3.02, 38.02], [-7.23, 4.88, 36.81], [-7.23, 1.83, 36.12], [-7.22, 4.88, 34.91], [-0.05, 1.84, 34.87], [-0.05, 3.69, 34.9], [-0.05, 6.07, 34.88], [-7.21, 1.85, 33.65], [-7.22, 4.84, 33.0], [-7.21, 1.82, 31.73], [-0.06, 4.83, 31.79], [-0.04, 0.64, 31.72], [-0.05, 2.97, 31.67], [-7.27, 4.88, 30.56], [-1.49, 1.84, 48.65], [-1.49, 4.88, 47.23], [-2.92, 1.83, 47.57], [-2.92, 3.74, 47.54], [-2.92, 6.01, 47.54], [-1.49, 1.83, 46.19], [-1.49, 4.88, 45.45], [-1.49, 1.83, 44.32], [-2.92, 4.88, 44.2], [-2.92, 0.63, 44.26], [-2.92, 3.03, 44.26], [-1.49, 4.88, 43.04], [-1.49, 1.83, 42.36], [-1.49, 4.88, 41.14], [-2.92, 1.83, 41.14], [-2.92, 3.69, 41.14], [-2.92, 6.07, 41.14], [-1.49, 1.83, 39.92], [-1.49, 4.88, 39.24], [-1.49, 1.83, 38.02], [-2.92, 4.88, 38.02], [-2.92, 0.65, 38.02], [-2.92, 3.02, 38.02], [-1.49, 4.88, 36.81], [-1.49, 1.83, 36.12], [-1.49, 4.88, 34.91], [-2.89, 1.84, 34.96], [-2.92, 3.69, 34.92], [-2.92, 6.07, 34.89], [-1.5, 1.85, 33.65], [-1.5, 4.84, 33.01], [-1.51, 1.82, 31.69], [-2.91, 4.87, 31.73], [-2.99, 0.65, 31.81], [-2.98, 3.0, 31.7], [-1.45, 4.88, 30.57], [-4.36, 1.84, 48.65], [-4.36, 4.88, 47.23], [-5.79, 1.83, 47.57], [-5.79, 3.74, 47.54], [-5.79, 6.01, 47.54], [-4.36, 1.83, 46.19], [-4.36, 4.88, 45.45], [-4.36, 1.83, 44.32], [-5.79, 4.88, 44.2], [-5.79, 0.63, 44.26], [-5.79, 3.03, 44.26], [-4.36, 4.88, 43.04], [-4.36, 1.83, 42.36], [-4.36, 4.88, 41.14], [-5.79, 1.83, 41.14], [-5.79, 3.69, 41.14], [-5.79, 6.07, 41.14], [-4.36, 1.83, 39.92], [-4.36, 4.88, 39.24], [-4.36, 1.83, 38.02], [-5.79, 4.88, 38.02], [-5.79, 0.65, 38.02], [-5.79, 3.02, 38.02], [-4.36, 4.88, 36.81], [-4.36, 1.83, 36.12], [-4.36, 4.88, 34.9], [-5.82, 1.84, 34.97], [-5.79, 3.69, 34.91], [-5.79, 6.07, 34.89], [-4.36, 1.86, 33.79], [-4.36, 4.84, 32.99], [-4.36, 1.85, 32.05], [-5.8, 4.87, 31.73], [-5.73, 0.66, 31.81], [-5.74, 3.0, 31.72], [-4.36, 4.9, 30.53]], "relaxed_positions_A": [[-4.3, 0.43, 8.09], [-2.15, 1.72, 7.35], [-2.14, 3.03, 9.67], [-4.3, 4.55, 9.79], [-4.3, 0.02, 11.94], [-2.15, 1.55, 11.88], [-2.15, 3.04, 14.06], [-4.3, 4.57, 14.06], [0.0, 6.09, 16.21], [-2.15, 1.52, 16.21], [-2.15, 3.04, 18.36], [0.0, 4.57, 18.36], [-4.3, 0.0, 20.51], [-2.15, 1.52, 20.51], [-2.15, 3.04, 22.67], [-4.3, 4.57, 22.67], [-4.3, -0.01, 24.79], [-2.18, 1.56, 24.86], [-2.16, 3.07, 27.05], [-4.31, 4.58, 26.95], [-4.32, 0.22, 28.91], [-1.98, 1.5, 29.14], [-8.61, 0.43, 8.09], [-6.45, 1.72, 7.35], [-6.45, 3.03, 9.67], [-8.6, 4.55, 9.79], [-8.61, 0.02, 11.94], [-6.45, 1.55, 11.88], [-6.46, 3.04, 14.06], [0.0, 4.57, 14.06], [-4.3, 6.09, 16.21], [-6.46, 1.52, 16.21], [-6.46, 3.04, 18.36], [-4.3, 4.57, 18.36], [0.0, 0.0, 20.51], [-6.46, 1.52, 20.51], [-6.46, 3.04, 22.67], [0.0, 4.57, 22.67], [-0.01, 0.08, 24.76], [-6.43, 1.54, 24.84], [-6.46, 3.06, 27.02], [-0.01, 4.49, 26.78], [-8.57, 5.9, 28.91], [-6.63, 1.55, 29.15], [-7.23, 1.83, 48.67], [-7.23, 4.87, 47.26], [-0.05, 1.83, 47.59], [-0.05, 3.74, 47.56], [-0.05, 6.0, 47.56], [-7.22, 1.83, 46.21], [-7.22, 4.87, 45.47], [-7.22, 1.83, 44.34], [-0.05, 4.87, 44.22], [-0.05, 0.63, 44.28], [-0.05, 3.03, 44.28], [-7.22, 4.87, 43.06], [-7.22, 1.83, 42.38], [-7.22, 4.87, 41.16], [-0.05, 1.83, 41.16], [-0.05, 3.69, 41.16], [-0.05, 6.06, 41.16], [-7.22, 1.83, 39.95], [-7.22, 4.87, 39.26], [-7.22, 1.83, 38.04], [-0.05, 4.87, 38.04], [-0.05, 0.64, 38.05], [-0.05, 3.02, 38.05], [-7.22, 4.87, 36.83], [-7.22, 1.83, 36.14], [-7.22, 4.87, 34.92], [-0.05, 1.83, 34.87], [-0.05, 3.68, 34.94], [-0.05, 6.07, 34.92], [-7.21, 1.84, 33.67], [-7.22, 4.85, 33.03], [-7.2, 1.82, 31.72], [-0.06, 4.83, 31.81], [-0.04, 0.63, 31.75], [-0.04, 2.98, 31.72], [-7.27, 4.87, 30.59], [-1.49, 1.83, 48.67], [-1.49, 4.87, 47.26], [-2.92, 1.83, 47.59], [-2.92, 3.74, 47.56], [-2.92, 6.0, 47.56], [-1.48, 1.83, 46.21], [-1.49, 4.87, 45.47], [-1.48, 1.83, 44.34], [-2.92, 4.87, 44.22], [-2.92, 0.63, 44.28], [-2.92, 3.03, 44.28], [-1.48, 4.87, 43.06], [-1.48, 1.83, 42.38], [-1.48, 4.87, 41.16], [-2.92, 1.83, 41.16], [-2.92, 3.69, 41.16], [-2.92, 6.06, 41.16], [-1.48, 1.83, 39.95], [-1.48, 4.87, 39.26], [-1.48, 1.83, 38.04], [-2.92, 4.87, 38.04], [-2.92, 0.64, 38.05], [-2.92, 3.02, 38.05], [-1.48, 4.87, 36.83], [-1.48, 1.83, 36.14], [-1.49, 4.87, 34.92], [-2.89, 1.83, 34.97], [-2.92, 3.69, 34.94], [-2.92, 6.07, 34.92], [-1.5, 1.84, 33.67], [-1.5, 4.85, 33.03], [-1.5, 1.82, 31.69], [-2.91, 4.87, 31.74], [-2.98, 0.65, 31.84], [-2.98, 3.0, 31.74], [-1.45, 4.87, 30.59], [-4.36, 1.83, 48.67], [-4.36, 4.87, 47.26], [-5.79, 1.83, 47.59], [-5.79, 3.74, 47.56], [-5.79, 6.0, 47.56], [-4.35, 1.83, 46.21], [-4.35, 4.87, 45.47], [-4.35, 1.83, 44.34], [-5.79, 4.87, 44.22], [-5.79, 0.63, 44.28], [-5.79, 3.03, 44.28], [-4.35, 4.87, 43.06], [-4.35, 1.83, 42.38], [-4.35, 4.87, 41.16], [-5.79, 1.83, 41.16], [-5.79, 3.69, 41.16], [-5.79, 6.06, 41.16], [-4.35, 1.83, 39.95], [-4.35, 4.87, 39.26], [-4.35, 1.83, 38.04], [-5.79, 4.87, 38.04], [-5.79, 0.64, 38.05], [-5.79, 3.02, 38.05], [-4.35, 4.87, 36.83], [-4.35, 1.83, 36.14], [-4.35, 4.87, 34.91], [-5.82, 1.83, 34.98], [-5.79, 3.69, 34.94], [-5.79, 6.07, 34.92], [-4.35, 1.86, 33.81], [-4.36, 4.84, 33.01], [-4.35, 1.84, 32.07], [-5.8, 4.87, 31.74], [-5.73, 0.65, 31.85], [-5.73, 3.0, 31.76], [-4.36, 4.91, 30.55]], "largest_force_eV_per_A": 0.094}, "notes_on_the_results": {"warnings": ["r²SCAN all but closes InAs's gap, so its edges are less sure."]}, "run_times": ["structure search with the learned potential PET-MAD and D3 (152 atoms): 727 s on 16 vCPUs (AMD EPYC).", "r²SCAN+rVV10 potentials and edges of a bulk crystal in our DFT code, 2 runs (2 to 6 atoms): 4 s each on 16 vCPUs (AMD EPYC).", "HSE06 band edges of a bulk crystal in our DFT code, 2 runs (2 to 6 atoms): 5 to 6 s each on 16 vCPUs (AMD EPYC).", "r²SCAN+rVV10 relaxation of a slab in our DFT code, 3 runs (44 to 152 atoms): 39 to 927 s each on 16 vCPUs (AMD EPYC, Intel Xeon).", "r²SCAN+rVV10 single point of a slab in our DFT code, 3 runs (44 to 152 atoms): 53 to 260 s each on 16 vCPUs (AMD EPYC)."]}